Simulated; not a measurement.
{"material": "Pnnm FeSe₂(101) on F-43m AlP(110)", "family": "junctions of semiconductors and insulators", "design": {"substrate": "AlP", "film": "FeSe2", "fit": 1}, "method": "One abrupt interface between two stoichiometric slabs in vacuum, at 0 K, with the film strained to the substrate. Indices are on the axes of each space group's standard setting. Each crystal was relaxed beforehand in r²SCAN+rVV10 in VASP. The learned potential PET-MAD ranked its faces and endings, and with D3 chose the arrangement, and but for magnetic metals and some other magnets set the film's thinning and inner displacements and each slab's far face, which DFT holds as they are. r²SCAN+rVV10 in our DFT code (PAW, 480 eV, dipole correction) relaxed up to 6 Å on each side of the interface, and the same atoms of each slab alone, for up to three pairs of endings. The values are those of the pair with the highest work of separation less the cost of its two cuts, which is the potential's less what the bare slabs gain in DFT. Band edges are those of the unstrained bulk crystals in HSE06, plus any spin–orbit shift, lined up by the atoms' potentials in each slab's middle, and followed to the interface along any field there. The spin–orbit shifts of FeSe₂ are from r²SCAN in VASP.", "check_against_measurements": {"summary": "The valence offsets were compared with published measurements on 103 pairs, whatever face was measured, and the conduction offsets on 40, many of them derived from measured gaps. They were 0.91 and 0.93 eV off (root mean square). Half of the valence offsets were within 0.38 eV, but 19 missed by over 1 eV, and the worst by 3.9 eV. Sorted afterwards, those with a face that is said to be made neutral by a partly filled plane, or with a warning of a field, did no better than predicting no change, and those with a gap of over 6 eV were about 1.2 eV off. The work and the dipole are unchecked. About a fifth of the library was added after this comparison: most of its magnets, ordered alloys and semimetals, every crystal of over 24 atoms, and those with Pr, Nd or a noble gas.", "properties": {"valence offset": {"bar": "missed, with a mean error in a change of 0.92 eV, against a bar of 0.35 and 1.76 for predicting no change", "least_change_taken_as_resolved": "0.95 eV"}, "conduction offset": {"bar": "missed, with a mean error in a change of 0.70 eV, against a bar of 0.35 and 1.42 for predicting no change", "least_change_taken_as_resolved": "0.95 eV"}}}, "known_limit": "Our DFT code often warns that a k-mesh, which is shifted off Γ, lacks the crystal's symmetry. For 107 bulk crystals with that warning, the HSE06 gaps were within 0.1 eV of VASP's. Its effect on the slabs is untested.", "warnings": ["Nothing tests how far the two crystals would react in time, or whether this interface could be grown. Other faces, endings or oxygen contents can give very different values."], "caution": "Some of these results are doubtful; see the notes after them.", "substrate": {"formula": "AlP", "space_group": "F-43m", "lattice_lengths_A": [5.464, 5.464, 5.464], "face": "(110)", "cells_in_the_ending": 1, "outer_planes_before_relaxing": "AlP, AlP at 1.9 Å", "on_the_relaxed_bare_face": "each element's outermost atom lies at a depth of 0.0 Å for P and 0.6 Å for Al", "hse06_gap_eV": 2.27, "r2scan_rvv10_gap_without_spin_orbit_coupling_eV": 1.86, "spin_orbit_coupling_included": false, "bare_ionisation_energy_eV": 6.29, "bare_electron_affinity_eV": 4.03}, "film": {"formula": "FeSe2", "space_group": "Pnnm", "lattice_lengths_A": [4.77, 5.745, 3.572], "face": "(101)", "cells_in_the_ending": 1, "outer_planes_before_relaxing": "Se₂, Fe₂ at 0.6 Å, Se₂ at 1.2 Å, Se₂ at 2.9 Å", "on_the_relaxed_bare_face": "each element's outermost atom lies at a depth of 0.0 Å for Se and 0.8 Å for Fe", "note": "The lattice lengths are the unstrained crystal's, and the bare levels the strained film's.", "hse06_gap_eV": 1.55, "r2scan_rvv10_gap_without_spin_orbit_coupling_eV": 0.79, "spin_orbit_coupling_included": true, "bare_ionisation_energy_eV": 5.4, "bare_electron_affinity_eV": 3.85}, "fit": "2 cells of FeSe₂(101) on 3 of AlP(110), with [010] along [001], in 63.3 Å² and 156 atoms; the film is strained by −2.8% and −4.9% in the plane and +1.7% along its normal", "values": {"valence_offset_eV": 0.66, "conduction_offset_eV": -0.06, "work_of_separation_J_per_m2": 0.87, "shortest_distance_across_A": 2.39, "interface_dipole_eV": -0.24, "alignment": "between types I and II, as the two conduction edges are nearly level"}, "standard_errors": {}, "definitions": {"valence_offset_eV": "The film's valence edge less the substrate's.", "conduction_offset_eV": "The film's conduction edge less the substrate's.", "work_of_separation_J_per_m2": "The energy to part the interface into two relaxed slabs, with the film still strained.", "shortest_distance_across_A": "The shortest distance between an atom of the substrate and one of the film.", "interface_dipole_eV": "How far joining raises the film's levels against the substrate's, from where a common vacuum level puts them."}, "search": ["the learned potential PET-MAD, with D3's dispersion, relaxed 32 placings, and has a work of separation of 0.86 J/m² for this one", "AlP ends, before relaxing and in one cell of its face, in AlP, AlP at 1.9 Å", "FeSe₂ ends, before relaxing and in one cell of its face, in Se₂, Fe₂ at 0.6 Å, Se₂ at 1.2 Å, Se₂ at 2.9 Å"], "other_endings": [], "bonding": "shortest distance across 2.39 Å (Se–P, the film's atom first); contacts within 1.17 times their covalent radii and 0.7 Å of both atoms' shortest: Se–P 1.6 per nm² at 2.39 Å, Fe–P 3.2 per nm² at 2.41–2.54 Å, Se–Al 3.2 per nm² at 2.44–2.58 Å, Fe–Al 1.6 per nm² at 2.45 Å", "structure": {"cell_A": [[0.0, 5.464, 0.0], [-11.59, 0.0, 0.0], [0.0, 0.0, 56.0]], "symbols": "Al P Al P Al P Al P Al P Al P Al P Al P Al P Al P Al P Al P Al P Al P Al P Al P Al P Al P Al P Al P Al P Al P Al P Al P Al P Al P Al P Al P Al P Al P Se Se Fe Fe Se Se Se Se Fe Fe Se Se Se Se Fe Fe Se Se Se Se Fe Fe Se Se Se Se Fe Fe Se Se Se Se Fe Fe Se Se Se Se Fe Fe Se Se Se Se Fe Fe Se Se Se Se Fe Fe Se Se Se Se Fe Fe Se Se Se Se Fe Fe Se Se Se Se Fe Fe Se Se Se Se Fe Fe Se Se Se Se Fe Fe Se Se Se Se Fe Fe Se Se Se Se Fe Fe Se Se", "substrate_atoms": 60, "positions_from_the_learned_potential_A": [[-5.8, 2.33, 8.16], [-7.73, 1.22, 7.55], [-7.73, 0.0, 9.57], [-5.8, 4.1, 9.67], [-5.79, 2.72, 11.6], [-7.73, 1.34, 11.57], [-7.73, 0.0, 13.51], [-5.8, 4.1, 13.51], [-5.8, 2.73, 15.44], [-7.73, 1.37, 15.44], [-7.73, 0.0, 17.38], [-5.8, 4.1, 17.38], [-5.8, 2.73, 19.31], [-7.73, 1.37, 19.31], [-7.76, 5.44, 21.19], [-5.8, 4.14, 21.18], [-5.77, 2.76, 23.06], [-7.71, 1.45, 23.04], [-7.79, 0.01, 24.83], [-5.74, 4.23, 24.94], [-1.94, 2.33, 8.16], [-3.87, 1.22, 7.55], [-3.86, 0.0, 9.57], [-1.93, 4.1, 9.67], [-1.93, 2.72, 11.6], [-3.86, 1.34, 11.57], [-3.86, 0.0, 13.51], [-1.93, 4.1, 13.51], [-1.93, 2.73, 15.44], [-3.86, 1.37, 15.44], [-3.86, 0.0, 17.38], [-1.93, 4.1, 17.38], [-1.93, 2.73, 19.31], [-3.86, 1.37, 19.31], [-3.83, 5.44, 21.19], [-1.91, 4.08, 21.27], [-1.91, 2.69, 23.2], [-3.87, 1.4, 23.07], [-3.68, 0.04, 24.93], [-2.06, 3.93, 25.18], [-9.66, 2.33, 8.16], [-0.0, 1.22, 7.55], [-0.0, 0.0, 9.57], [-9.66, 4.1, 9.67], [-9.66, 2.72, 11.6], [-11.59, 1.34, 11.57], [0.0, 0.0, 13.51], [-9.66, 4.1, 13.51], [-9.66, 2.73, 15.44], [0.0, 1.37, 15.44], [0.0, 0.0, 17.38], [-9.66, 4.1, 17.38], [-9.66, 2.73, 19.31], [0.0, 1.37, 19.31], [-11.59, 0.03, 21.28], [-9.69, 4.08, 21.28], [-9.71, 2.71, 23.24], [-0.02, 1.28, 23.3], [-0.04, 5.29, 25.29], [-9.54, 4.08, 25.15], [-7.01, 0.03, 48.45], [-4.12, 4.15, 48.45], [-6.19, 3.52, 47.66], [-9.09, 0.66, 47.65], [-5.43, 1.43, 47.23], [-8.33, 2.74, 47.22], [-8.99, 0.01, 45.53], [-6.1, 4.17, 45.53], [-8.19, 3.46, 44.92], [-5.29, 0.72, 44.92], [-7.4, 1.43, 44.27], [-4.5, 2.74, 44.27], [-5.24, 0.02, 42.67], [-8.14, 4.16, 42.66], [-4.46, 3.46, 42.02], [-7.35, 0.72, 42.02], [-3.67, 1.43, 41.37], [-6.57, 2.75, 41.37], [-7.32, 0.02, 39.76], [-4.42, 4.16, 39.76], [-6.54, 3.46, 39.11], [-3.64, 0.72, 39.11], [-5.75, 1.43, 38.47], [-8.65, 2.75, 38.46], [-3.61, 0.02, 36.85], [-6.51, 4.16, 36.85], [-8.62, 3.46, 36.21], [-5.72, 0.72, 36.21], [-7.83, 1.43, 35.56], [-4.94, 2.75, 35.56], [-5.69, 0.02, 33.95], [-8.59, 4.16, 33.94], [-4.9, 3.46, 33.3], [-7.8, 0.72, 33.3], [-4.12, 1.43, 32.66], [-7.02, 2.75, 32.65], [-7.77, 0.03, 31.05], [-4.86, 4.16, 31.03], [-6.97, 3.47, 30.38], [-4.06, 0.73, 30.4], [-6.16, 1.46, 29.77], [-3.28, 2.75, 29.73], [-3.99, 5.46, 28.13], [-6.95, 4.22, 28.13], [-9.09, 3.43, 27.42], [-6.14, 0.8, 27.59], [-8.2, 1.42, 26.84], [-5.24, 2.78, 26.79], [-1.22, 0.03, 48.45], [-9.91, 4.15, 48.45], [-0.4, 3.52, 47.66], [-3.3, 0.66, 47.65], [-11.23, 1.43, 47.23], [-2.54, 2.74, 47.22], [-3.2, 0.01, 45.53], [-0.3, 4.17, 45.53], [-2.39, 3.46, 44.92], [-11.08, 0.72, 44.92], [-1.6, 1.43, 44.27], [-10.29, 2.74, 44.27], [-11.04, 0.02, 42.67], [-2.34, 4.16, 42.66], [-10.25, 3.46, 42.02], [-1.56, 0.72, 42.02], [-9.46, 1.43, 41.37], [-0.77, 2.75, 41.37], [-1.53, 0.02, 39.76], [-10.22, 4.16, 39.76], [-0.74, 3.46, 39.11], [-9.43, 0.72, 39.11], [-11.54, 1.43, 38.47], [-2.85, 2.75, 38.46], [-9.4, 0.02, 36.85], [-0.71, 4.16, 36.85], [-2.82, 3.46, 36.21], [-11.51, 0.72, 36.21], [-2.04, 1.43, 35.56], [-10.73, 2.75, 35.56], [-11.49, 0.02, 33.95], [-2.79, 4.16, 33.94], [-10.7, 3.46, 33.3], [-2.01, 0.72, 33.3], [-9.91, 1.43, 32.66], [-1.22, 2.75, 32.65], [-1.96, 0.02, 31.06], [-10.65, 4.16, 31.03], [-1.18, 3.45, 30.43], [-9.87, 0.72, 30.38], [-0.4, 1.42, 29.79], [-9.08, 2.75, 29.72], [-9.84, 5.46, 28.11], [-1.1, 4.13, 28.2], [-3.13, 3.42, 27.39], [-0.35, 0.7, 27.57], [-2.43, 1.35, 26.81], [-11.19, 2.67, 26.94]], "relaxed_positions_A": [[-5.8, 2.33, 8.16], [-7.73, 1.22, 7.55], [-7.73, 0.0, 9.57], [-5.8, 4.1, 9.67], [-5.79, 2.72, 11.6], [-7.73, 1.34, 11.57], [-7.73, 0.0, 13.51], [-5.8, 4.1, 13.51], [-5.8, 2.73, 15.44], [-7.73, 1.37, 15.44], [-7.73, 0.0, 17.38], [-5.8, 4.1, 17.38], [-5.8, 2.73, 19.31], [-7.73, 1.37, 19.31], [-7.75, 5.46, 21.22], [-5.8, 4.14, 21.19], [-5.77, 2.81, 23.11], [-7.69, 1.46, 23.08], [-7.8, 0.03, 24.9], [-5.74, 4.28, 25.03], [-1.94, 2.33, 8.16], [-3.87, 1.22, 7.55], [-3.86, 0.0, 9.57], [-1.93, 4.1, 9.67], [-1.93, 2.72, 11.6], [-3.86, 1.34, 11.57], [-3.86, 0.0, 13.51], [-1.93, 4.1, 13.51], [-1.93, 2.73, 15.44], [-3.86, 1.37, 15.44], [-3.86, 0.0, 17.38], [-1.93, 4.1, 17.38], [-1.93, 2.73, 19.31], [-3.86, 1.37, 19.31], [-3.84, 5.45, 21.21], [-1.91, 4.08, 21.26], [-1.92, 2.69, 23.2], [-3.89, 1.41, 23.09], [-3.68, 0.05, 24.96], [-2.07, 3.92, 25.17], [-9.66, 2.33, 8.16], [-0.0, 1.22, 7.55], [-0.0, 0.0, 9.57], [-9.66, 4.1, 9.67], [-9.66, 2.72, 11.6], [-11.59, 1.34, 11.57], [0.0, 0.0, 13.51], [-9.66, 4.1, 13.51], [-9.66, 2.73, 15.44], [0.0, 1.37, 15.44], [0.0, 0.0, 17.38], [-9.66, 4.1, 17.38], [-9.66, 2.73, 19.31], [0.0, 1.37, 19.31], [-11.58, 0.02, 21.28], [-9.67, 4.08, 21.28], [-9.7, 2.72, 23.26], [-0.01, 1.28, 23.29], [-0.06, 5.29, 25.28], [-9.55, 4.09, 25.17], [-7.0, -0.02, 48.44], [-4.1, 4.1, 48.44], [-6.18, 3.47, 47.65], [-9.08, 0.61, 47.65], [-5.42, 1.38, 47.22], [-8.32, 2.69, 47.21], [-8.98, -0.04, 45.52], [-6.08, 4.12, 45.52], [-8.17, 3.41, 44.91], [-5.27, 0.67, 44.91], [-7.38, 1.38, 44.26], [-4.49, 2.69, 44.26], [-5.23, -0.03, 42.66], [-8.12, 4.11, 42.65], [-4.44, 3.41, 42.01], [-7.34, 0.67, 42.01], [-3.65, 1.38, 41.36], [-6.55, 2.7, 41.36], [-7.31, -0.03, 39.75], [-4.41, 4.11, 39.75], [-6.52, 3.41, 39.1], [-3.62, 0.67, 39.1], [-5.74, 1.38, 38.46], [-8.64, 2.7, 38.46], [-3.6, -0.03, 36.84], [-6.49, 4.11, 36.84], [-8.6, 3.41, 36.2], [-5.7, 0.67, 36.2], [-7.82, 1.38, 35.55], [-4.92, 2.7, 35.55], [-5.68, -0.03, 33.94], [-8.57, 4.11, 33.94], [-4.89, 3.41, 33.29], [-7.79, 0.67, 33.29], [-4.1, 1.38, 32.65], [-7.0, 2.7, 32.64], [-7.76, -0.02, 31.03], [-4.87, 4.11, 31.02], [-6.98, 3.42, 30.36], [-4.08, 0.68, 30.37], [-6.16, 1.41, 29.72], [-3.28, 2.7, 29.72], [-4.01, 5.41, 28.11], [-6.97, 4.16, 28.14], [-9.1, 3.4, 27.43], [-6.14, 0.71, 27.51], [-8.22, 1.41, 26.87], [-5.23, 2.72, 26.76], [-1.21, -0.02, 48.44], [-9.9, 4.1, 48.44], [-0.39, 3.47, 47.65], [-3.28, 0.61, 47.65], [-11.22, 1.38, 47.22], [-2.52, 2.69, 47.21], [-3.18, -0.04, 45.52], [-0.29, 4.12, 45.52], [-2.38, 3.41, 44.91], [-11.07, 0.67, 44.91], [-1.59, 1.38, 44.26], [-10.28, 2.69, 44.26], [-11.02, -0.03, 42.66], [-2.33, 4.11, 42.65], [-10.24, 3.41, 42.01], [-1.54, 0.67, 42.01], [-9.45, 1.38, 41.36], [-0.76, 2.7, 41.36], [-1.51, -0.03, 39.75], [-10.21, 4.11, 39.75], [-0.73, 3.41, 39.1], [-9.42, 0.67, 39.1], [-11.53, 1.38, 38.46], [-2.84, 2.7, 38.46], [-9.39, -0.03, 36.84], [-0.7, 4.11, 36.84], [-2.81, 3.41, 36.2], [-11.5, 0.67, 36.2], [-2.02, 1.38, 35.55], [-10.72, 2.7, 35.55], [-11.47, -0.03, 33.94], [-2.78, 4.11, 33.94], [-10.69, 3.41, 33.29], [-1.99, 0.67, 33.29], [-9.9, 1.38, 32.65], [-1.21, 2.7, 32.64], [-1.97, -0.03, 31.06], [-10.66, 4.11, 31.04], [-1.18, 3.41, 30.42], [-9.87, 0.67, 30.39], [-0.41, 1.38, 29.79], [-9.09, 2.7, 29.73], [-9.87, 5.4, 28.14], [-1.1, 4.09, 28.18], [-3.14, 3.38, 27.41], [-0.35, 0.65, 27.57], [-2.43, 1.33, 26.82], [-11.2, 2.61, 26.89]], "largest_force_eV_per_A": 0.037}, "notes_on_the_results": {"warnings": ["The joined cell has next to no gap in r²SCAN, so the offsets depend on how the states there are filled.", "The comparison with measurements had no search of the whole zone, and took every spin–orbit shift from r²SCAN, so it doesn't test how the edges of FeSe₂ are found here."]}, "run_times": ["structure search with the learned potential PET-MAD and D3 (156 atoms): 330 s on 16 vCPUs (AMD EPYC).", "r²SCAN+rVV10 potentials and edges of a bulk crystal in our DFT code, 2 runs (2 to 6 atoms): 6 to 12 s each on 16 vCPUs (AMD EPYC).", "HSE06 band edges of a bulk crystal in our DFT code, 2 runs (2 to 6 atoms): 4 to 12 s each on 16 vCPUs (AMD EPYC).", "r²SCAN+rVV10 relaxation of a slab in our DFT code, 3 runs (60 to 156 atoms): 29 to 931 s each on 16 vCPUs (AMD EPYC, Intel Xeon).", "r²SCAN+rVV10 single point of a slab in our DFT code, 3 runs (60 to 156 atoms): 20 to 181 s each on 16 vCPUs (AMD EPYC).", "HSE06 band edges of AlP, at listed points and over the zone, in our DFT code (2 atoms): 7 s on 16 vCPUs (Intel Xeon).", "HSE06 band edges of FeSe₂, at listed points and over the zone, in our DFT code (6 atoms): 11 s on 16 vCPUs (AMD EPYC)."]}